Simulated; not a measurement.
{"material": "Pnma Ni₂Si(001) on P2₁3 RuSi(100)", "family": "metals on semiconductors and insulators", "design": {"substrate": "RuSi", "film": "Ni2Si", "fit": 1}, "method": "One abrupt interface between two stoichiometric slabs in vacuum, at 0 K, with the film strained to the substrate. Indices are on the axes of each space group's standard setting. Each crystal was relaxed beforehand in r²SCAN+rVV10 in VASP. The learned potential PET-MAD ranked its faces and endings, and with D3 chose the arrangement, and but for magnetic metals and some other magnets set the film's thinning and inner displacements and each slab's far face, which DFT holds as they are. r²SCAN+rVV10 in our DFT code (PAW, 480 eV, dipole correction) relaxed up to 6 Å on each side of the interface, and the same atoms of each slab alone, for up to three pairs of endings. The values are those of the pair with the highest work of separation less the cost of its two cuts, which is the potential's less what the bare slabs gain in DFT. Band edges are those of the unstrained bulk crystals in HSE06, plus any spin–orbit shift from r²SCAN in VASP, lined up by the atoms' potentials in each slab's middle, and followed to the interface along any field there.", "check_against_measurements": {"summary": "The barriers were compared with published measurements on 249 pairs, whatever face was measured and with a pair's two barriers related by its measured gap, and were 0.45 eV off for electrons and 0.53 for holes (root mean square), with the largest misses on wide gaps. Their differences between two substrates under one metal beat predicting none, though for electrons only narrowly without the gaps of over 5 eV, but those between two metals on one substrate didn't: they were 0.44 eV off against 0.38, though 70% of those measured at 0.2 eV or more had the right sign. The works were compared with those of 62 pairs, mostly from liquid drops on ceramics or glass and then raised by 28% (the median by which the solid metals' calculated surface energies exceed their liquids' measured surface tensions), and were 0.76 J/m² too high on average, most of all on nitrides, SiC and diamond, and their differences were worse than predicting none (1.04 against 0.54 J/m²). The dipole is unchecked. Where two metals' barriers were calculated to differ by 0.65 eV or more, the measured difference was typically a third of that, so a ranking of metals is the calculation's, and may not hold in real contacts. The 25 electron barriers that were calculated at 0.6 eV or less, with 1.5 eV or more for holes, were 0.5 eV too low on average. About a fifth of the library was added after this comparison: most of its magnets, ordered alloys and semimetals, every crystal of over 24 atoms, and those with Pr, Nd or a noble gas. Eleven electron barriers with those metals, seven of them Cr's, were then 0.77 eV off, or 0.43 without Cr on BN, which was 2.2 eV too low. Three more were stopped unfinished.", "properties": {"electron barrier": {"bar": "missed, with an error in a change of substrate of 0.63 eV, against a bar of 0.40 and 1.31 for predicting no change", "least_change_taken_as_resolved": "0.65 eV"}, "hole barrier": {"bar": "missed, with an error in a change of substrate of 0.80 eV, against a bar of 0.40 and 1.71 for predicting no change", "least_change_taken_as_resolved": "0.8 eV"}}, "failed": {"a barrier's change between two metals on one substrate": "an error of 0.44 eV, against a bar of 0.40 and 0.38 for predicting no change", "work of separation": "an error in a change of 1.04 J/m², against a bar of 0.45 and 0.54 for predicting no change"}}, "known_limit": "Against measurements of liquid metals on crystals with a gap, this method's works of separation did worse than predicting no change. They are those of ideal, clean faces, and can be many times the measured ones, above all on diamond, SiC and nitrides.", "warnings": ["Nothing tests how far the two crystals would react in time, or whether this interface could be grown. Other faces, endings or oxygen contents can give very different values."], "caution": "Some of these results are doubtful; see the notes after them.", "substrate": {"formula": "RuSi", "space_group": "P2_13", "lattice_lengths_A": [4.701, 4.701, 4.701], "face": "(100)", "cells_in_the_ending": 1, "outer_planes_before_relaxing": "RuSi, RuSi at 1.1 Å, RuSi at 2.4 Å", "on_the_relaxed_bare_face": "each element's outermost atom lies at a depth of 0.0 Å for Ru and 0.0 Å for Si", "hse06_gap_eV": 0.7, "r2scan_rvv10_gap_without_spin_orbit_coupling_eV": 0.3, "spin_orbit_coupling_included": true, "bare_ionisation_energy_eV": 4.97, "bare_electron_affinity_eV": 4.28}, "film": {"formula": "Ni2Si", "space_group": "Pnma", "lattice_lengths_A": [4.913, 3.698, 6.996], "face": "(001)", "cells_in_the_ending": 1, "outer_planes_before_relaxing": "Ni, Si at 0.4 Å, Ni at 1.0 Å, Ni at 1.6 Å", "on_the_relaxed_bare_face": "each element's outermost atom lies at a depth of 0.0 Å for Ni and 0.2 Å for Si", "note": "The lattice lengths are the unstrained crystal's, and the bare levels the strained film's.", "bare_work_function_eV": 4.62}, "fit": "4 cells of Ni₂Si(001) on 3 of RuSi(100), with [100] along [010], in 66.3 Å² and 216 atoms; the film is strained by −4.3% and −4.7% in the plane and +4.5% along its normal", "values": {"electron_barrier_eV": 0.44, "hole_barrier_eV": 0.26, "work_of_separation_J_per_m2": 3.68, "shortest_distance_across_A": 2.19, "interface_dipole_eV": -0.1}, "standard_errors": {"work_of_separation_J_per_m2": 0.05, "interface_dipole_eV": 0.06, "shortest_distance_across_A": 0.01}, "definitions": {"electron_barrier_eV": "The substrate's conduction edge less the Fermi level.", "hole_barrier_eV": "The Fermi level less the substrate's valence edge.", "work_of_separation_J_per_m2": "The energy to part the interface into two relaxed slabs, with the film still strained.", "shortest_distance_across_A": "The shortest distance between an atom of the substrate and one of the film.", "interface_dipole_eV": "How far joining raises the film's levels against the substrate's, from where a common vacuum level puts them.", "standard_errors": "Rough allowances for tied endings, a field in a slab, charge in r²SCAN's bands or a semimetal's gap on the k-mesh. They aren't statistical, and leave out the method's own error."}, "search": ["the learned potential PET-MAD, with D3's dispersion, relaxed 96 placings of 3 pairs of endings, and has a work of separation of 4.21 J/m² for this one", "RuSi ends, before relaxing and in one cell of its face, in RuSi, RuSi at 1.1 Å, RuSi at 2.4 Å", "Ni₂Si ends, before relaxing and in one cell of its face, in Ni, Si at 0.4 Å, Ni at 1.0 Å, Ni at 1.6 Å"], "other_endings": ["in the same DFT with Ni₂Si ending in Ni, Si at 0.6 Å, Ni at 1.0 Å, Ni at 1.9 Å, which ranks 0.07 J/m² behind: electron barrier 0.43 eV, hole barrier 0.27 eV, dipole +0.02 eV and work of separation 3.78 J/m², with a bare work function of 4.73 eV for Ni₂Si and Ni–Si nearest across (its joined cell's furthest atom, of Ni, moved 1.70 Å; less sure, for states deep in a bare slab's gap and a rearranged joined cell)", "in the same DFT with Ni₂Si ending in Si, Ni at 0.4 Å, Ni at 1.2 Å, Si at 1.6 Å, which ranks 0.43 J/m² behind: electron barrier 0.43 eV, hole barrier 0.26 eV, dipole +0.41 eV and work of separation 3.41 J/m², with a bare work function of 5.12 eV for Ni₂Si and Si–Ru nearest across (its joined cell's furthest atom, of Ni, moved 0.60 Å; less sure, for states deep in a bare slab's gap)", "another pair of endings ties with the first, in this ranking or in the potential's alone, so its values could have come first"], "bonding": "shortest distance across 2.19 Å (Ni–Si, the film's atom first); contacts within 1.17 times their covalent radii and 0.7 Å of both atoms' shortest: Ni–Si 13.6 per nm² at 2.19–2.54 Å, Si–Ru 7.5 per nm² at 2.28–2.97 Å, Ni–Ru 18.1 per nm² at 2.54–2.85 Å", "structure": {"cell_A": [[4.701, 0.0, 0.0], [0.0, 14.104, 0.0], [0.0, 0.0, 50.4]], "symbols": "Ru Si Si Ru Ru Si Si Ru Ru Si Si Ru Ru Si Si Ru Ru Si Si Ru Ru Si Si Ru Ru Si Si Ru Ru Si Si Ru Ru Si Si Ru Ru Si Si Ru Ru Si Si Ru Ru Si Si Ru Ru Si Si Ru Ru Si Si Ru Ru Si Si Ru Ru Si Si Ru Ru Si Si Ru Ru Si Si Ru Ru Si Si Ru Ru Si Si Ru Ru Si Si Ru Ru Si Si Ru Ru Si Si Ru Ru Si Si Ru Ru Si Si Ru Ru Si Si Ru Ru Si Si Ru Ru Si Si Ru Ru Si Si Ru Ru Si Si Ru Ni Si Ni Ni Si Ni Ni Si Ni Ni Si Ni Ni Si Ni Ni Si Ni Ni Si Ni Ni Si Ni Ni Si Ni Ni Si Ni Ni Si Ni Ni Si Ni Ni Si Ni Ni Si Ni Ni Si Ni Ni Si Ni Ni Si Ni Ni Si Ni Ni Si Ni Ni Si Ni Ni Si Ni Ni Si Ni Ni Si Ni Ni Si Ni Ni Si Ni Ni Si Ni Ni Si Ni Ni Si Ni Ni Si Ni Ni Si Ni Ni Si Ni Ni Si Ni", "substrate_atoms": 120, "positions_from_the_learned_potential_A": [[0.49, 2.01, 6.8], [2.88, 2.8, 6.83], [0.42, 4.34, 7.53], [2.85, 0.48, 7.69], [1.84, 2.91, 9.02], [4.28, 1.94, 9.02], [1.95, 0.43, 9.9], [4.15, 4.15, 10.04], [0.55, 1.79, 11.26], [2.77, 2.77, 11.41], [0.41, 4.29, 12.23], [2.92, 0.56, 12.38], [1.79, 2.92, 13.6], [4.29, 1.94, 13.75], [1.94, 0.41, 14.58], [4.14, 4.14, 14.73], [0.56, 1.79, 15.95], [2.76, 2.76, 16.1], [0.41, 4.29, 16.93], [2.92, 0.56, 17.08], [1.79, 2.92, 18.3], [4.29, 1.94, 18.46], [1.94, 0.41, 19.28], [4.14, 4.14, 19.43], [0.56, 1.79, 20.65], [2.76, 2.76, 20.81], [0.41, 4.29, 21.63], [2.92, 0.56, 21.78], [1.79, 2.92, 23.0], [4.29, 1.94, 23.16], [1.94, 0.42, 23.99], [4.13, 4.13, 24.14], [0.57, 1.8, 25.39], [2.75, 2.77, 25.52], [0.41, 4.32, 26.35], [2.94, 0.55, 26.51], [1.8, 2.95, 27.77], [4.2, 2.14, 27.8], [1.93, 0.29, 28.57], [4.14, 4.55, 28.75], [0.49, 6.71, 6.8], [2.88, 7.5, 6.83], [0.42, 9.04, 7.53], [2.85, 5.18, 7.69], [1.84, 7.62, 9.02], [4.28, 6.64, 9.02], [1.95, 5.13, 9.9], [4.15, 8.85, 10.04], [0.55, 6.49, 11.26], [2.77, 7.47, 11.41], [0.41, 8.99, 12.23], [2.92, 5.27, 12.38], [1.79, 7.62, 13.6], [4.29, 6.64, 13.75], [1.94, 5.11, 14.58], [4.14, 8.84, 14.73], [0.56, 6.49, 15.95], [2.76, 7.46, 16.1], [0.41, 8.99, 16.93], [2.92, 5.27, 17.08], [1.79, 7.62, 18.3], [4.29, 6.64, 18.46], [1.94, 5.11, 19.28], [4.14, 8.84, 19.43], [0.56, 6.49, 20.65], [2.76, 7.46, 20.81], [0.41, 8.99, 21.63], [2.92, 5.27, 21.78], [1.79, 7.62, 23.0], [4.29, 6.64, 23.16], [1.93, 5.11, 23.97], [4.15, 8.85, 24.08], [0.54, 6.5, 25.33], [2.75, 7.46, 25.41], [0.41, 8.98, 26.26], [2.86, 5.29, 26.42], [1.78, 7.61, 27.63], [4.24, 6.78, 27.74], [1.79, 5.27, 28.67], [4.1, 8.95, 28.83], [0.49, 11.41, 6.8], [2.88, 12.2, 6.83], [0.42, 13.74, 7.53], [2.85, 9.88, 7.69], [1.84, 12.32, 9.02], [4.28, 11.34, 9.02], [1.95, 9.84, 9.9], [4.15, 13.55, 10.04], [0.55, 11.19, 11.26], [2.77, 12.17, 11.41], [0.41, 13.69, 12.23], [2.92, 9.97, 12.38], [1.79, 12.32, 13.6], [4.29, 11.34, 13.75], [1.94, 9.82, 14.58], [4.14, 13.54, 14.73], [0.56, 11.19, 15.95], [2.76, 12.17, 16.1], [0.41, 13.69, 16.93], [2.92, 9.97, 17.08], [1.79, 12.32, 18.3], [4.29, 11.34, 18.46], [1.94, 9.82, 19.28], [4.14, 13.54, 19.43], [0.56, 11.19, 20.65], [2.76, 12.17, 20.81], [0.41, 13.69, 21.63], [2.92, 9.97, 21.78], [1.79, 12.32, 23.0], [4.29, 11.34, 23.16], [1.93, 9.82, 23.96], [4.15, 13.55, 24.16], [0.57, 11.19, 25.34], [2.77, 12.16, 25.49], [0.44, 13.67, 26.39], [2.91, 9.93, 26.39], [1.82, 12.17, 27.71], [4.32, 11.2, 27.77], [1.8, 9.77, 28.53], [4.17, 13.29, 28.87], [4.09, 12.5, 43.6], [1.68, 12.5, 43.4], [2.83, 10.74, 42.53], [0.5, 10.74, 42.29], [4.03, 12.5, 41.33], [1.71, 12.5, 40.99], [3.26, 10.74, 40.08], [1.0, 10.74, 39.76], [4.55, 12.5, 38.96], [2.2, 12.5, 38.49], [3.36, 10.73, 37.73], [0.9, 10.75, 37.36], [4.04, 12.51, 36.46], [1.59, 12.52, 36.09], [2.76, 10.74, 35.27], [0.42, 10.69, 34.85], [3.94, 12.43, 34.05], [1.67, 12.43, 33.66], [3.2, 10.71, 32.68], [0.95, 10.74, 32.32], [4.41, 12.51, 31.65], [1.86, 13.19, 30.56], [3.11, 11.2, 30.21], [0.69, 11.04, 29.98], [4.09, 8.97, 43.6], [1.68, 8.97, 43.4], [2.83, 7.21, 42.53], [0.5, 7.21, 42.29], [4.03, 8.97, 41.33], [1.71, 8.97, 40.99], [3.26, 7.21, 40.08], [1.0, 7.21, 39.76], [4.55, 8.97, 38.96], [2.2, 8.97, 38.49], [3.36, 7.21, 37.73], [0.9, 7.22, 37.36], [4.04, 8.98, 36.46], [1.59, 8.99, 36.09], [2.77, 7.25, 35.29], [0.42, 7.29, 34.85], [3.94, 8.99, 33.99], [1.68, 8.97, 33.56], [3.28, 7.25, 32.7], [1.02, 7.24, 32.26], [4.53, 8.98, 31.47], [2.16, 9.17, 30.82], [3.24, 7.21, 30.26], [0.79, 6.95, 29.92], [4.09, 5.45, 43.6], [1.68, 5.45, 43.4], [2.83, 3.68, 42.53], [0.5, 3.68, 42.29], [4.03, 5.45, 41.33], [1.71, 5.45, 40.99], [3.26, 3.68, 40.08], [1.0, 3.69, 39.76], [4.55, 5.45, 38.96], [2.2, 5.45, 38.49], [3.36, 3.68, 37.73], [0.9, 3.69, 37.36], [4.04, 5.46, 36.46], [1.59, 5.47, 36.09], [2.75, 3.72, 35.36], [0.4, 3.77, 34.87], [4.0, 5.55, 34.04], [1.73, 5.57, 33.72], [3.26, 3.78, 32.91], [1.03, 3.78, 32.58], [4.56, 5.41, 31.55], [2.27, 5.47, 31.19], [3.44, 3.38, 30.58], [1.14, 3.62, 30.31], [4.09, 1.92, 43.6], [1.68, 1.92, 43.4], [2.83, 0.16, 42.53], [0.5, 0.16, 42.29], [4.03, 1.92, 41.33], [1.71, 1.92, 40.99], [3.26, 0.16, 40.08], [1.0, 0.16, 39.76], [4.55, 1.92, 38.96], [2.2, 1.92, 38.49], [3.36, 0.16, 37.73], [0.9, 0.17, 37.36], [4.04, 1.93, 36.46], [1.59, 1.94, 36.09], [2.73, 0.16, 35.37], [0.38, 0.11, 34.86], [3.89, 1.95, 34.2], [1.64, 1.94, 33.82], [3.21, 0.13, 32.95], [0.94, 0.12, 32.52], [4.54, 2.0, 32.02], [2.15, 1.81, 31.47], [3.67, 0.4, 30.73], [0.54, 1.51, 29.66]], "relaxed_positions_A": [[0.49, 2.01, 6.8], [2.88, 2.8, 6.83], [0.42, 4.34, 7.53], [2.85, 0.48, 7.69], [1.84, 2.91, 9.02], [4.28, 1.94, 9.02], [1.95, 0.43, 9.9], [4.15, 4.15, 10.04], [0.55, 1.79, 11.26], [2.77, 2.77, 11.41], [0.41, 4.29, 12.23], [2.92, 0.56, 12.38], [1.79, 2.92, 13.6], [4.29, 1.94, 13.75], [1.94, 0.41, 14.58], [4.14, 4.14, 14.73], [0.56, 1.79, 15.95], [2.76, 2.76, 16.1], [0.41, 4.29, 16.93], [2.92, 0.56, 17.08], [1.79, 2.92, 18.3], [4.29, 1.94, 18.46], [1.94, 0.41, 19.28], [4.14, 4.14, 19.43], [0.56, 1.79, 20.65], [2.76, 2.76, 20.81], [0.41, 4.29, 21.63], [2.92, 0.56, 21.78], [1.79, 2.92, 23.0], [4.29, 1.94, 23.16], [1.93, 0.41, 23.99], [4.14, 4.12, 24.12], [0.55, 1.78, 25.36], [2.74, 2.77, 25.51], [0.41, 4.33, 26.33], [2.89, 0.53, 26.51], [1.74, 2.92, 27.69], [4.16, 2.11, 27.77], [1.84, 0.33, 28.63], [4.1, 4.39, 28.74], [0.49, 6.71, 6.8], [2.88, 7.5, 6.83], [0.42, 9.04, 7.53], [2.85, 5.18, 7.69], [1.84, 7.62, 9.02], [4.28, 6.64, 9.02], [1.95, 5.13, 9.9], [4.15, 8.85, 10.04], [0.55, 6.49, 11.26], [2.77, 7.47, 11.41], [0.41, 8.99, 12.23], [2.92, 5.27, 12.38], [1.79, 7.62, 13.6], [4.29, 6.64, 13.75], [1.94, 5.11, 14.58], [4.14, 8.84, 14.73], [0.56, 6.49, 15.95], [2.76, 7.46, 16.1], [0.41, 8.99, 16.93], [2.92, 5.27, 17.08], [1.79, 7.62, 18.3], [4.29, 6.64, 18.46], [1.94, 5.11, 19.28], [4.14, 8.84, 19.43], [0.56, 6.49, 20.65], [2.76, 7.46, 20.81], [0.41, 8.99, 21.63], [2.92, 5.27, 21.78], [1.79, 7.62, 23.0], [4.29, 6.64, 23.16], [1.94, 5.11, 23.99], [4.14, 8.84, 24.1], [0.54, 6.5, 25.32], [2.76, 7.46, 25.45], [0.41, 8.97, 26.29], [2.88, 5.28, 26.42], [1.77, 7.6, 27.64], [4.27, 6.67, 27.84], [1.78, 5.25, 28.63], [4.11, 8.89, 28.86], [0.49, 11.41, 6.8], [2.88, 12.2, 6.83], [0.42, 13.74, 7.53], [2.85, 9.88, 7.69], [1.84, 12.32, 9.02], [4.28, 11.34, 9.02], [1.95, 9.84, 9.9], [4.15, 13.55, 10.04], [0.55, 11.19, 11.26], [2.77, 12.17, 11.41], [0.41, 13.69, 12.23], [2.92, 9.97, 12.38], [1.79, 12.32, 13.6], [4.29, 11.34, 13.75], [1.94, 9.82, 14.58], [4.14, 13.54, 14.73], [0.56, 11.19, 15.95], [2.76, 12.17, 16.1], [0.41, 13.69, 16.93], [2.92, 9.97, 17.08], [1.79, 12.32, 18.3], [4.29, 11.34, 18.46], [1.94, 9.82, 19.28], [4.14, 13.54, 19.43], [0.56, 11.19, 20.65], [2.76, 12.17, 20.81], [0.41, 13.69, 21.63], [2.92, 9.97, 21.78], [1.79, 12.32, 23.0], [4.29, 11.34, 23.16], [1.94, 9.81, 23.97], [4.13, 13.53, 24.16], [0.56, 11.17, 25.33], [2.76, 12.15, 25.5], [0.4, 13.67, 26.39], [2.92, 9.93, 26.44], [1.78, 12.21, 27.69], [4.31, 11.2, 27.86], [1.81, 9.75, 28.59], [4.11, 13.35, 28.88], [4.08, 12.53, 43.77], [1.67, 12.53, 43.57], [2.83, 10.77, 42.7], [0.49, 10.77, 42.46], [4.02, 12.53, 41.5], [1.71, 12.53, 41.17], [3.26, 10.77, 40.25], [0.99, 10.77, 39.93], [4.55, 12.53, 39.13], [2.19, 12.53, 38.66], [3.35, 10.77, 37.9], [0.9, 10.78, 37.53], [4.04, 12.54, 36.64], [1.58, 12.55, 36.27], [2.77, 10.78, 35.45], [0.43, 10.74, 35.01], [3.93, 12.47, 34.21], [1.67, 12.45, 33.8], [3.3, 10.71, 32.87], [1.1, 10.8, 32.33], [4.46, 12.51, 31.79], [1.89, 13.28, 30.62], [3.14, 11.27, 30.34], [0.72, 11.09, 30.01], [4.08, 9.01, 43.77], [1.67, 9.01, 43.57], [2.83, 7.24, 42.7], [0.49, 7.24, 42.46], [4.02, 9.01, 41.5], [1.71, 9.01, 41.17], [3.26, 7.24, 40.25], [0.99, 7.24, 39.93], [4.55, 9.01, 39.13], [2.19, 9.01, 38.66], [3.35, 7.24, 37.9], [0.9, 7.25, 37.53], [4.04, 9.02, 36.64], [1.58, 9.03, 36.27], [2.77, 7.27, 35.46], [0.43, 7.32, 35.0], [3.89, 9.03, 34.25], [1.64, 9.03, 33.68], [3.36, 7.35, 32.89], [1.14, 7.33, 32.3], [4.59, 9.06, 31.53], [2.21, 9.22, 30.87], [3.37, 7.28, 30.49], [0.89, 6.95, 29.99], [4.08, 5.48, 43.77], [1.67, 5.48, 43.57], [2.83, 3.72, 42.7], [0.49, 3.72, 42.46], [4.02, 5.48, 41.5], [1.71, 5.48, 41.17], [3.26, 3.72, 40.25], [0.99, 3.72, 39.93], [4.55, 5.48, 39.13], [2.19, 5.48, 38.66], [3.35, 3.71, 37.9], [0.9, 3.73, 37.53], [4.04, 5.49, 36.64], [1.58, 5.5, 36.27], [2.76, 3.75, 35.52], [0.42, 3.8, 34.99], [3.96, 5.59, 34.23], [1.7, 5.61, 33.81], [3.33, 3.81, 33.08], [1.13, 3.78, 32.6], [4.63, 5.5, 31.78], [2.35, 5.54, 31.33], [3.58, 3.51, 30.8], [1.29, 3.73, 30.31], [4.08, 1.95, 43.77], [1.67, 1.95, 43.57], [2.83, 0.19, 42.7], [0.49, 0.19, 42.46], [4.02, 1.95, 41.5], [1.71, 1.96, 41.17], [3.26, 0.19, 40.25], [0.99, 0.19, 39.93], [4.55, 1.96, 39.13], [2.19, 1.96, 38.66], [3.35, 0.19, 37.9], [0.9, 0.2, 37.53], [4.04, 1.96, 36.64], [1.58, 1.98, 36.27], [2.75, 0.19, 35.51], [0.4, 0.14, 34.99], [3.89, 1.97, 34.35], [1.68, 1.98, 33.93], [3.24, 0.16, 33.06], [1.01, 0.14, 32.64], [4.58, 2.0, 32.16], [2.2, 1.82, 31.5], [3.8, 0.38, 30.83], [0.47, 1.67, 29.69]], "largest_force_eV_per_A": 0.06}, "notes_on_the_results": {"warnings": ["Alone, the slab of RuSi has states deep in its gap, as a face that isn't fully reconstructed does. Its bare levels, the dipole and the work may therefore be far from a real surface's, and so may the line-up where the crystals hardly bond.", "The joined cell has rearranged, moving an atom of Ni in Ni₂Si by 1.6 Å, and another search could end elsewhere."]}, "run_times": ["structure search with the learned potential PET-MAD and D3 (216 atoms): 483 s on 16 vCPUs (Intel Xeon).", "r²SCAN+rVV10 potentials and edges of a bulk crystal in our DFT code (8 atoms): 6 s on 16 vCPUs (AMD EPYC).", "HSE06 band edges of a bulk crystal in our DFT code (8 atoms): 9 s on 16 vCPUs (AMD EPYC).", "r²SCAN+rVV10 relaxation of a slab in our DFT code, 7 runs (96 to 216 atoms): 80 to 1,009 s each on 16 vCPUs (AMD EPYC, Intel Xeon).", "r²SCAN+rVV10 single point of a slab in our DFT code, 3 runs (216 atoms): 396 to 446 s each on 60 vCPUs (AMD EPYC, Intel Xeon).", "r²SCAN+rVV10 single point of a slab in our DFT code, 4 runs (96 to 120 atoms): 71 to 201 s each on 16 vCPUs (Intel Xeon)."]}